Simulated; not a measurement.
{"formula": "SrPdPt2O6", "space_group": "Cmmm", "property": "lattice thermal conductivity", "of": {"temperature_K": 600}, "method": {"name": "the phonons' Boltzmann equation with three-phonon, four-phonon and isotope scattering, and wave-like tunnelling between branches, on forces from r²SCAN", "program": "The DFT code, phono3py 4.13 and FourPhonon 1.3, with our own scripts for the force constants", "known_error": "In our test of r²SCAN near 300 K on 44 crystals that are bonded in three dimensions, it lay typically 13% above single crystals' measured values and 50% above polycrystals', and one in ten was off by a factor of 2."}, "notes": ["The conductivity is a mean over directions, for the perfect lattice as it is at 0 K, whether or not that survives to this temperature.", "The force constants were fitted to the forces in 128 randomly displaced supercells, with Born charges found by perturbation theory with r²SCAN.", "The strongest bonds set the cubic forces' share, which says little of a loosely held atom.", "The carriers' medians are weighted by the heat that each mode carries, and that of the free path needn't be the product of the other two. These medians follow whichever modes still carry the heat, so more scattering can raise them.", "Branches are counted from the lowest at each wavevector.", "The phonons' mesh has 910 wavevectors, and a listed mode's share of the heat is that of all its equivalent wavevectors together. The modes nearest Γ also stand for the longer waves that the mesh misses, so their shares, and those of the lowest frequencies, depend on the mesh.", "Tunnelling between branches is in the conductivity, and is left out of the shares of the heat and of the medians.", "The grains' walls are taken to scatter every phonon. The values by axis within one grain include tunnelling.", "The crystal is taken as perfectly ordered, and any mixing of its elements on one kind of site, as in a solid solution, would usually lower the conductivity, and greatly if their masses differ widely.", "Wavevectors q are in the reciprocal axes of the conventional cell.", "The values leave out spin–orbit coupling."], "caution": "The crystal's structure or ground state is in some doubt; see the notes after the results.", "structure": {"cell": {"a": 7.347, "b": 10.41, "c": 3.219}, "sites": [["Sr", "2a", 0, 0, 0], ["Pd", "2b", 0.5, 0, 0], ["Pt", "4f", 0.25, 0.25, 0.5], ["O", "4j", 0, 0.1731, 0.5], ["O", "8p", 0.202, 0.3676, 0]], "relaxed_in": "r²SCAN", "starting_structure": "a guess, made by putting other elements into another crystal's structure, and relaxing or resizing it with learned potentials"}, "values": {"conductivity_W_per_m_K": 17, "conductivity_by_axis_W_per_m_K": {"a": 16, "b": 14, "c": 22}, "isotopically_pure_conductivity_W_per_m_K": 17, "conductivity_in_100_nm_grains_W_per_m_K": 9.9, "conductivity_by_axis_within_one_100_nm_grain_W_per_m_K": {"a": 9.0, "b": 7.2, "c": 14}, "frequency_below_which_heat_is_carried_in_100_nm_grains_cm-1": {"50%": 106, "90%": 375}, "percent_of_heat_by_the_lowest_three_branches_in_100_nm_grains": 54, "lattice_thermal_diffusivity_mm2_per_s": 5.5, "isochoric_heat_capacity_MJ_per_m3_K": 3.11, "heat_carriers": {"median_free_path_nm": 67, "median_speed_km_per_s": 2.8, "median_lifetime_ps": 19, "percent_of_heat_capacity_that_carries_half_the_heat": 1.3}, "frequency_below_which_heat_is_carried_cm-1": {"50%": 68, "90%": 201}, "percent_of_heat_by_frequency_cm-1": {"0 to 50": 32, "50 to 100": 34, "100 to 150": 15, "150 to 200": 8, "200 to 250": 4, "250 to 300": 0, "300 to 350": 0, "350 to 400": 1, "400 to 450": 1, "over 450": 5}, "percent_of_heat_by_branch": {"1": 24, "2": 23, "3": 24, "4": 4, "5": 3, "6": 4, "7 to 30": 19}, "modes_that_carry_the_most_heat": [{"branch": 3, "at": "q = (0, 0, 1/13)", "equivalent_wavevectors": 2, "frequency_cm-1": 44, "speed_km_per_s": 5.4, "lifetime_ps": 86, "percent_of_heat": 2.4}, {"branch": 3, "at": "q = (1/7, 1/5, 1/13)", "equivalent_wavevectors": 8, "frequency_cm-1": 64, "speed_km_per_s": 5.3, "lifetime_ps": 33, "percent_of_heat": 2.4}, {"branch": 3, "at": "q = (0, 1/5, 0)", "equivalent_wavevectors": 2, "frequency_cm-1": 37, "speed_km_per_s": 5.7, "lifetime_ps": 91, "percent_of_heat": 2.1}, {"branch": 3, "at": "q = (1/7, 0, 1/13)", "equivalent_wavevectors": 4, "frequency_cm-1": 54, "speed_km_per_s": 5.2, "lifetime_ps": 53, "percent_of_heat": 2.1}, {"branch": 1, "at": "q = (1/7, 1/5, 1/13)", "equivalent_wavevectors": 8, "frequency_cm-1": 31, "speed_km_per_s": 2.7, "lifetime_ps": 110, "percent_of_heat": 2.0}, {"branch": 3, "at": "q = (0, 1/5, 1/13)", "equivalent_wavevectors": 4, "frequency_cm-1": 53, "speed_km_per_s": 5.2, "lifetime_ps": 49, "percent_of_heat": 2.0}, {"branch": 3, "at": "q = (1/7, 0, 0)", "equivalent_wavevectors": 2, "frequency_cm-1": 41, "speed_km_per_s": 6.3, "lifetime_ps": 62, "percent_of_heat": 1.8}, {"branch": 2, "at": "q = (1/7, 1/5, 0)", "equivalent_wavevectors": 4, "frequency_cm-1": 27, "speed_km_per_s": 2.9, "lifetime_ps": 160, "percent_of_heat": 1.7}], "heat_capacity_weighted_anharmonic_linewidth_percent_of_frequency": 1.1, "cubic_forces_at_classical_thermal_displacements_percent_of_harmonic": 19, "four_phonon_percent_of_heat_carrying_phonons_scattering": 13, "tunnelling_percent_of_conductivity": 1}, "ground_state": {"method": "r²SCAN", "program": "dft", "energy_above_hull_meV_per_atom": 1, "magnetic_order": "none"}, "notes_on_the_results": {"notes": ["The conductivity would be 17% higher without four-phonon scattering, and unchanged in the relaxation-time approximation.", "Our own correction for the longest sound waves, which phono3py's mesh samples poorly, gives 11% of the conductivity.", "By the fitted force constants, the lowest optical mode at Γ is 111 cm⁻¹, moving the atoms mostly along c, with 72% of its kinetic energy on Sr and 12% on Pd; and the lowest mode of the waves that double the cell, at q = (1/2, 1/2, 0), is 52 cm⁻¹, moving the atoms mostly along c, with 55% of its kinetic energy on Pt, 28% on Sr and 17% on O. A mode can be low because its atoms are heavy, so these shares needn't show which atom is held most loosely.", "A separate calculation of its harmonic spectrum, by frozen waves, found no imaginary mode at its own wavevectors.", "The remaining notes are on the crystal's structure and ground state.", "In r²SCAN, a gap as narrow as this crystal's is often half the real one, or less."]}, "run_times": {"this_property": ["Drawing of randomly displaced supercells: 2 s on 4 vCPUs (AMD EPYC).", "r²SCAN single point, 132 runs: from 14 s (50 atoms, 3×3×3 k-mesh) to 49 s (50 atoms, 80 k-points) on 16 vCPUs (AMD EPYC), summing to 51 min.", "r²SCAN DFPT permittivity and Born charges with their ground state (10 atoms, 300 k-points, further k-points of its own for the field's response): 33 s on 16 vCPUs (AMD EPYC).", "phono3py and FourPhonon, phonon Boltzmann transport with three-phonon scattering and randomly sampled four-phonon processes, after a fit of force constants to given forces (10 atoms, 910 three-phonon q-points): 5.5 min on 16 vCPUs (AMD EPYC).", "Together these used 15 vCPU-hours."]}}